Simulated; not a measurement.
{"formula": "Y3Pd8In", "space_group": "R3m", "property": "plasma frequency and Fermi velocity", "method": {"name": "r²SCAN", "program": "The DFT code and BoltzTraP2 26.3.1", "known_error": "In our tests on 28 metals, its plasma frequencies missed the measured ones by 13% in the median and were mostly too high, most of all in the magnets Fe and FeSn, at 1.7 and 2.6 times the measured."}, "notes": ["BoltzTraP2 interpolated the bands from 290 irreducible k-points. The sums over the Fermi surface are at 300 K, without spin–orbit coupling. The plasma frequency is Drude's, unscreened. All electrons are taken to have one mean free path λ, which isn't calculated. Correlations that make electrons heavier are left out."], "values": {"plasma_frequency_eV": 2.99, "rms_fermi_velocity_1e5_m_per_s": 3.13, "resistivity_times_mean_free_path_1e-16_ohm_m2": 19.0, "lowest_plasma_frequency_eV": 2.6, "highest_plasma_frequency_eV": 3.17, "resistivity_times_mean_free_path_along_best_axis_1e-16_ohm_m2": 17.1, "resistivity_times_mean_free_path_along_worst_axis_1e-16_ohm_m2": 24.2}, "structure": {"cell": {"a": 5.381, "c": 26.433}, "sites": [["Y", "3a", 0, 0, 0], ["Y", "3a", 0, 0, 0.1295], ["Y", "3a", 0, 0, 0.5163], ["Pd", "3a", 0, 0, 0.3182], ["Pd", "3a", 0, 0, 0.8182], ["Pd", "9b", 0.166, 0.834, 0.4026], ["Pd", "9b", 0.1678, 0.8322, 0.9012], ["In", "3a", 0, 0, 0.6394]], "relaxed_in": "r²SCAN", "starting_structure": "a guess, made by putting other elements into a known structure and scaling its cell"}, "ground_state": {"method": "r²SCAN", "program": "dft", "energy_above_hull_meV_per_atom": 122, "magnetic_order": "none"}, "notes_on_the_results": {"notes": ["The plasma frequency is 3.17 eV in the ab plane and 2.60 along c, with a root mean square of 2.99. On their own k-mesh, these sums have 0.64 states per eV and atom at the Fermi level.", "The resistivity times λ is 17.1 × 10⁻¹⁶ Ω m² in the ab plane and 24.2 along c, with a harmonic mean of 19.0."]}, "run_times": {"this_property": ["r²SCAN single point with band energies (12 atoms, 242 k-points, bands at 48 k-points): 35 s on 4 vCPUs (AMD EPYC).", "r²SCAN single point with band energies, 4 runs (12 atoms, 242 k-points): from 16 s (bands at 98 k-points) to 39 s (bands at 320 k-points) on 16 vCPUs (AMD EPYC), summing to 1.9 min.", "BoltzTraP2, band interpolation and Boltzmann transport, 3 runs (12 atoms, 9 bands): from 3 s (48 irreducible k-points) to 3 s (290 irreducible k-points) on 4 vCPUs (Intel Xeon), summing to 9 s.", "Together these used 34 vCPU-minutes."]}}